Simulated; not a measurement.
{"formula": "LuSc3(BO3)4", "space_group": "P-1", "property": "orbital make-up of the electronic states", "method": {"name": "r²SCAN, with Löwdin's projections of the states", "program": "our DFT code", "known_error": "In our tests on 61 crystals, our DFT code and VASP agreed within 0.05 eV on a centre and 1 point on a share nine times in ten, but another choice of orbitals often changes a share by 10 to 60% of itself, and typically moves a centre by 0.1 eV, or by 0.3 for an early metal's d and 0.7 for a metal's p."}, "notes": ["Our DFT code projects the states on free atoms' orbitals, made orthogonal by Löwdin's method, and our own script averages over energy, so counts and shares are approximate.", "A shell's centre is the mean energy of the middle 80% of its filled states, over all its element's atoms, and its marks are the means around their 10% and 90% points. Its count includes its share of the bonds, so a formally empty shell has one too.", "What a shell has below the lowest energy that is counted, as in the 2s bands of N, O and F, is left out, so its count can be short.", "Energies are from the valence-band top, and states are counted down to −12 eV. A shell may have gaps between its marks, so its centre is a mean and needn't be a level. Weight in a distant band can pull a mark far out, and the centre too.", "The shares of the highest filled and the lowest empty state are means over any states that are degenerate with them. Those within 0.3 eV can differ, since a flatter band nearby can outweigh that state.", "The rest of the states lies in shells that aren't named, such as most elements' outer s, or in no orbital, as between the atoms. Most metals' empty p shells aren't projected on, so their neighbours' counts and shares take in part of that weight.", "The d shells of Lu and Sc are wide enough to take in part of the neighbours' states, so their weight in the filled states can be too high.", "r²SCAN puts Lu's filled 4f levels too high, so their centre is too shallow, and their share of the highest filled states can be too high.", "These states are calculated without spin–orbit coupling, which would split Lu 4f.", "The remaining notes are on the crystal's structure and ground state.", "The gap in r²SCAN is typically 20 to 30% too narrow, by our tests."], "caution": "The crystal's structure or ground state is in some doubt; see the notes after the results.", "values": {"filled_shells": {"Lu 5d": {"electrons_per_atom": 1.1, "centre_eV": -3.3, "lower_mark_eV": -5.7, "upper_mark_eV": -1.1}, "Lu 4f": {"electrons_per_atom": 14.0, "centre_eV": -1.59, "lower_mark_eV": -2.1, "upper_mark_eV": -1.1}, "Sc 3d": {"electrons_per_atom": 1.1, "centre_eV": -3.03, "lower_mark_eV": -5.5, "upper_mark_eV": -0.9}, "B 2p": {"electrons_per_atom": 1.0, "centre_eV": -4.42, "lower_mark_eV": -5.2, "upper_mark_eV": -2.8}, "O 2p": {"electrons_per_atom": 4.9, "centre_eV": -2.67, "lower_mark_eV": -5.4, "upper_mark_eV": -0.5}}, "shares_within_0.3_eV_of_the_valence_band_top_percent": {"O 2p": 91, "Lu 4f": 5, "Sc 3d": 2, "B 2p": 1, "the rest": 1}, "shares_within_0.3_eV_of_the_conduction_band_bottom_percent": {"Sc 3d": 93, "O 2p": 3, "Lu 5d": 2, "B 2p": 1, "the rest": 2}, "shares_of_the_highest_filled_state_percent": {"O 2p": 91, "Lu 4f": 8, "the rest": 1}, "shares_of_the_lowest_empty_state_percent": {"Sc 3d": 93, "Lu 5d": 3, "O 2p": 1, "B 2p": 1, "the rest": 2}}, "structure": {"cell": {"a": 4.799, "b": 5.865, "c": 7.589, "alpha": 104.85, "beta": 90.05, "gamma": 90.03}, "sites": [["Lu", "1a", 0, 0, 0], ["Sc", "1b", 0, 0, 0.5], ["Sc", "1e", 0.5, 0.5, 0], ["Sc", "1h", 0.5, 0.5, 0.5], ["B", "2i", 0.0018, 0.4951, 0.7473], ["B", "2i", 0.4982, 0.9977, 0.2562], ["O", "2i", 0.1439, 0.3538, 0.6021], ["O", "2i", 0.1491, 0.6323, 0.8919], ["O", "2i", 0.2121, 0.9985, 0.2595], ["O", "2i", 0.286, 0.4974, 0.2506], ["O", "2i", 0.3525, 0.8541, 0.6058], ["O", "2i", 0.3669, 0.1487, 0.8896]], "relaxed_in": "r²SCAN", "starting_structure": "a guess, made by putting other elements into another crystal's structure, and relaxing or resizing it with learned potentials"}, "ground_state": {"method": "r²SCAN", "program": "our DFT code", "energy_above_hull_meV_per_atom": 6, "magnetic_order": "none"}, "notes_on_the_results": {"notes": ["The remaining notes are on the crystal's structure and ground state.", "Learned potentials relaxed some other structures of this formula and put them higher, and DFT didn't calculate them, so one may still be lower."]}, "run_times": {"this_property": ["Our DFT code, r²SCAN single point with density of states (20 atoms, 120 k-points, 960-point k-mesh for the density of states): 78 s on 16 vCPUs (Intel Xeon)."]}}